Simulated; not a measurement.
{"reaction": "Ni(PF3)3 + CH3CH2I → Ni(C2H5)I(PF3)3", "what": "Oxidative addition in the gas: the metal inserts into the C–I bond of CH3CH2I.", "about": "One reaction of two uncharged molecules in the gas. The first is a precursor for atomic layer or chemical vapour deposition, a fragment of one or the product of its earlier exchanges, and the other a co-reactant, etchant, by-product or radical that it may meet. Such reactions run where doses overlap, and are only analogues of those on a surface. The reaction was listed by rule, so the same pair may react faster in another way, and its molecules may never have been made. Each is taken as a monomer, though some, such as BH3 and many of Al's, dimerise. Formulas show which atoms are joined, and no multiple bonds.", "method": {"program": "PySCF 2.15.1, in Gaussian basis sets with density fitting. Elements beyond Kr have scalar-relativistic core potentials, and lighter ones no relativity.", "search": "The learned potential OrbMol-v2 searched each molecule's shapes, conformers and spins. It sought the path from random guesses with the bonds half made, and by drawing the free molecules together, and followed each saddle down on both sides. Isomers of one complex are taken to interconvert freely.", "structures": "The lowest few forms of each molecule and the lowest path's saddles were relaxed in ωB97X-D3(BJ), in def2-TZVP with def2-SVP on C and H. So were that path's intermediates, and the reactants' complex and the deepest one where the potential binds them by over 34 kJ/mol, in one whole spin. That functional also gave the harmonic vibrations (by finite differences), the dipoles, the Mayer bond orders and the Hirshfeld charges, whose free atoms are spherical, spin-restricted Hartree–Fock ones. A structure that is marked as repeated is ωB97X-V's instead, as are its vibrations.", "energies": "Single points on those structures in def2-TZVPD, with no counterpoise correction. ωB97M-V is the main method, and each molecule has the spin that is lowest in it. Open shells are unrestricted, and so is a singlet saddle, pair's complex or molecule with a partly filled d shell, where ωB97X-D3(BJ) finds that lower. Those states were tested for stability only in that functional, from which the others start. The d⁰ molecules of Cr, Ru and Os were tested too, unless a doubt says otherwise, but are taken as open shells only where all four functionals prefer that by 8 kJ/mol or more, since exact exchange favours it. Other singlet molecules are restricted and untested. r²SCAN has no exact exchange, and usually puts barriers too low. Spin–orbit coupling is left out, but for the levels of free O, OH and halogen atoms, which are from separate first-order PBE0 runs in our DFT code.", "thermal_terms": "Ideal gases at 1 bar, of rigid rotors with unscaled harmonic vibrations, each in one conformer. The entropy of modes under about 100 cm⁻¹ is damped by Grimme's formula. All the methods share these terms.", "rates": "Transition-state theory from the free reactants over each saddle, with Eckart's tunnelling. That is in series with their meeting, as hard spheres 5 Å across, and with the products' parting, by detailed balance with such a meeting (or for a single product, with its falling apart at kT/h). They're forward rates, in the limit of high pressure, with any complex in a steady state. An error of 10 kJ/mol changes one eightfold at 300 °C. The shared entropies' error can be tenfold too, and isn't in the spread."}, "known_errors": ["Against measurements on small molecules, ωB97M-V missed three of our five marks. Its reaction enthalpies are off by 7 kJ/mol on average (8%) in 27 cases with no transition metal, which passed, and by 20 (24%) in 14 with one, which missed. Its 16 rates of abstraction are off threefold on average, which passed. Its 12 other rates are off twentyfold, and their changes between like cases by 106%, which missed. The worst are its only two of transition metals: Ti(NMe2)4 with NH3 is ten million times too slow, for no known reason, and Fe(CO)4 with H2, which changes spin, 20,000 times too fast. Its 20 activation energies are off by 7 kJ/mol (42%), which missed. In that order CCSD(T), which lacks that Ti case, is off by 6%, 16%, elevenfold, eightfold and 21%. Four more cases have no calculated rate. Nearly all the rates are of silanes and germanes, and none is of Mo, W, Ru, Rh or Ir, nor of an exchange between centres, a silylation, an addition to an oxo or a transfer of O.", "In 47 random cases with a rate, most of them small, a separate search from other random starts gave one over ten times higher in 1 (2%), by 300,000 times, and over ten times lower in 2.", "DFT refines only the potential's lowest saddle for a stage, unless that fails. "], "molecules": {"Ni(PF3)3": {"spin": "singlet", "dipole_D": 0.12, "symmetry_number": 6}, "CH3CH2I": {"spin": "singlet", "reacting_bonds": ["C–I 2.13 Å, order 1.03"], "charges_e": ["C -0.08"], "dipole_D": 1.91, "symmetry_number": 1}, "Ni(C2H5)I(PF3)3": {"spin": "singlet", "reacting_bonds": ["Ni–C 1.98 Å, order 0.88", "Ni–I 2.54 Å, order 0.78"], "charges_e": ["Ni -0.15"], "dipole_D": 3.21, "symmetry_number": 1}}, "the_parted_bond_in_the_product": "C–I 4.51 Å, order 0.07", "reaction_enthalpy_at_298_K_kJ_mol": {"ωB97M-V": -48.4, "PW6B95-D3(BJ)": -51.6, "PBE0-D3(BJ)": -53.9, "r²SCAN-D4": -74.8, "range": "26.4 kJ/mol, 46% of their mean size", "signs": "agree"}, "of_which_zero_point_kJ_mol": 5.6, "reaction_entropy_at_298_K_J_mol_K": -197.6, "ωB97M-V_reaction_free_energy_at_1_bar_kJ_mol": {"100 °C": 25.7, "200 °C": 45.8, "300 °C": 65.6, "400 °C": 85.3}, "paths": [{"whole_spin": "singlet", "tries": 128, "path": "The lowest found. A lower one may exist.", "stages": [{"saddle_between": "the reactants' complex and the product, by descents on the potential, whose saddle is like this one", "imaginary_mode_cm-1": "379i", "enthalpy_over_the_free_reactants_at_298_K_kJ_mol": {"ωB97M-V": 60.2, "PW6B95-D3(BJ)": 50.6, "PBE0-D3(BJ)": 47.3, "r²SCAN-D4": 23.1, "range": "37.1 kJ/mol, 82% of their mean size", "signs": "agree"}, "of_which_zero_point_kJ_mol": 0.5, "entropy_at_298_K_J_mol_K": -185.9, "parting": ["C–I 2.53 Å, order 0.58"], "forming": ["Ni–C 2.42 Å, order 0.35", "Ni–I 2.51 Å, order 0.62"], "charge_on_the_first_reactants_atoms_e": -0.11, "structure_Å": "Ni 0.00 0.00 0.00; F 1.56 2.44 -1.27; P 1.71 0.97 -0.75; F 2.46 0.38 -2.00; F 2.97 1.19 0.16; F -2.91 -0.14 -1.29; P -1.47 0.44 -1.47; F -1.86 1.93 -1.75; F -1.23 -0.01 -2.94; F -2.05 0.19 2.44; P -0.82 0.85 1.73; F 0.07 1.05 3.02; F -1.39 2.30 1.63; C 0.79 -2.25 2.53; H 1.51 -2.14 3.36; H -0.17 -1.84 2.88; H 0.64 -3.32 2.32; C 1.33 -1.50 1.35; H 1.63 -0.48 1.62; H 2.16 -1.99 0.83; I -0.16 -2.47 -0.45"}]}], "rates": {"°C": [100, 200, 300, 400], "log10_rate_constant_cm3_per_molecule_and_s": {"ωB97M-V": [-24.6, -22.7, -21.4, -20.5], "PW6B95-D3(BJ)": [-23.2, -21.6, -20.6, -19.8], "PBE0-D3(BJ)": [-22.8, -21.3, -20.3, -19.5], "r²SCAN-D4": [-19.4, -18.6, -18.1, -17.7], "range": [5.2, 4.1, 3.3, 2.8]}, "ωB97M-V_log10_chance_per_collision": [-14.9, -13.1, -11.9, -11.0], "ωB97M-V_limited_at_300_°C_by": "a saddle", "ωB97M-V_tunnelling_factor_at_the_highest_saddle": [1.1, 1.1, 1.0, 1.0]}, "doubts": ["A single product has to lose its energy in collisions, so at a reactor's low pressure the rate can be far lower, or the product may fall apart in another way.", "Only side-on paths were sought, and none by attack on the carbon's back or by radicals.", "Some of these results are doubtful; see the notes after them."], "notes_on_the_results": {"doubts": ["The product's values are for its lowest isomer, whose new ligands are 175° apart. The path may end in a higher isomer that has them side by side, and no way between the two was sought."]}, "run_times": ["search over shapes, conformers and spins, with the learned potential OrbMol-v2, 3 runs (8 to 21 atoms): 19 to 160 s each on 4 vCPUs (AMD EPYC).", "ωB97X-D3(BJ) relaxations and vibrations, and single points in four functionals, in PySCF, 2 runs (13 to 21 atoms): 1,761 to 8,591 s each on 32 vCPUs (AMD EPYC, Intel Xeon).", "ωB97X-D3(BJ) relaxations and vibrations, and single points in four functionals, in PySCF (8 atoms): 100 s on 4 vCPUs (AMD EPYC).", "search for a reaction's path, with the learned potential OrbMol-v2, 2 runs (21 atoms): 762 to 936 s each on 16 vCPUs (AMD EPYC).", "ωB97X-D3(BJ) saddle search and vibrations, and single points in four functionals, in PySCF (21 atoms): 4,522 s on 32 vCPUs (Intel Xeon).", "ωB97X-D3(BJ) relaxation of a complex, its vibrations, and single points in four functionals, in PySCF (21 atoms): 6,990 s on 32 vCPUs (Intel Xeon).", "ωB97X-V relaxation of a complex, its vibrations, and single points in four functionals, in PySCF (21 atoms): 9,093 s on 32 vCPUs (AMD EPYC).", "search for forms with the ligands in other places, with the learned potential OrbMol-v2 (21 atoms): 23 s on 4 vCPUs (AMD EPYC)."]}